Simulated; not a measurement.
{"property": "how strain changes a point defect's energies", "host": "wurtzite GaN", "formula": "GaN", "defect": "Ca on a site of Ga paired with an interstitial Li", "symbol": "Ca_Ga–Li_i", "method": "Plane-wave PAW DFT, in a supercell of 300 sites with one k-point at Γ, Gaussian smearing of 0.01 eV and no symmetry, at 0 K and without vibrations, dispersion or spin–orbit coupling. Each charge starts from its own lowest site, structure and spin, which a search of many sites, rebonded shapes and random moves had found in r²SCAN and HSE06, without strain and with an older build. HSE06 relaxed the atoms to 0.005 eV/Å without strain, and to 0.01 at each strain of the series. DD-r²SCAN and r²SCAN each moved the atoms again, without strain. Each method has its own lattice and elastic constants, and its cutoff's middle is 510 eV in HSE06, 570 eV in DD-r²SCAN and 570 eV in r²SCAN. DD-r²SCAN is a dielectric-dependent global hybrid on r²SCAN, whose 18.4% of exact exchange is the inverse of r²SCAN's optical permittivity. G₀W₀ gives only the slope of the host's gap, on r²SCAN's orbitals and lattice and among 6×6×2 k-points, and warned that its gap or screening isn't converged. Each relaxed cell was searched for lower electronic states, with an open shell's net spin held. A strained one starts from the unstrained structure and magnetic order, so another form may come lower under strain. Dipoles come from the stress less the perfect supercell's, averaged over the defect's own symmetry. Charged formation energies have Kumagai and Oba's correction, with r²SCAN's static permittivity and its slope in the strain. Their dipoles take the band edge's own slope, in place of the program's estimated offset.", "known_error": "Against measurements, and as a share of their mean size, HSE06 missed the volumes of 12 dopants in Si, Ge, GaAs and diamond by 20% on average, the pressure shifts of 16 levels in Si, Ge, GaAs and InP by 19%, and the traceless dipoles of 6 defects in Si and diamond by 26%, with every clear sign right. Most of those levels' shifts are largely the band's own. No other host was checked, and so no oxide or nitride.", "definitions": "Strain and stress are positive in tension. The conventional cell's a lies along x and its b in the plane of x and y, and tensors are listed as xx, yy, zz, yz, xz and xy. The elastic dipole is minus the formation energy's slope in the strain, with the atoms' chemical potentials fixed. The relaxation volume is that energy's slope in the pressure, where 1 Å³ is 6.24 meV/GPa. It's the crystal's change of volume at a fixed number of sites. An atom's listed neighbours are only its nearest, and may leave out bonds that are over about a tenth longer. A charged defect's values depend on where its electrons go, and have the Fermi level tied to the valence band's top unless they name the conduction band. Where a strain splits either edge, dipoles and slopes take its mean, while the series takes the highest valence state and the lowest conduction one. Under biaxial strain the crystal is a film on the named plane with a free face, and under uniaxial stress a bar along the named direction with free sides, both by linear elasticity. Slopes are for the printed orientation under each equivalent plane or direction. The series takes at each sign the one that lowers the energy most, as if the defect could turn. Each charge is oriented and turned by itself, so the difference of two charges' printed slopes needn't be a level's. The values hold only for the printed form and its copies under the host's symmetry. Any form on an unlike site or along an unlike bond (basal instead of along c, or the reverse) wasn't strained, though it can lie close in energy and have slopes of the other sign.", "notes": [], "host_crystal": {"space_group": "P6_3mc", "a_b_c_Å": {"HSE06": [3.185, 3.185, 5.178], "DD-r²SCAN": [3.171, 3.171, 5.157], "r²SCAN": [3.184, 3.184, 5.184]}, "volume_per_atom_Å3": {"HSE06": 11.37, "DD-r²SCAN": 11.23, "r²SCAN": 11.38}, "bulk_modulus_GPa": {"HSE06": 199, "DD-r²SCAN": 209, "r²SCAN": 196}, "elastic_constants_in_HSE06_GPa": {"C11": 368, "C12": 134, "C13": 96, "C33": 402, "C44": 101, "C66": 117}, "band_gap_eV": {"HSE06": 3.22, "DD-r²SCAN": 3.81, "r²SCAN": 2.37}, "gap_under_pressure_meV_per_GPa": {"HSE06": 38.6, "DD-r²SCAN": 37.6, "r²SCAN": 35.7, "G₀W₀": 46.2}, "dipole_to_add_per_unit_charge_for_the_conduction_band_in_HSE06_eV": [5.9, 5.9, 11.2, 0.0, 0.0, 0.0]}, "states": [{"charge": 1, "net_spin_μB": 1, "structure_in_HSE06": {"point_group_within_0.04_Å": "m", "in_words": "One Ca has 4 N at 2.17 to 2.32 Å, 1 Li at 2.47 Å and 5 Ga at 3.01 to 3.13 Å, and lies 0.36 Å from a site of Ga, which in the perfect crystal has 4 neighbours at a mean 1.95 Å. One Li lies between the sites, with 3 N at 1.95 to 2.00 Å, 5 Ga at 2.35 to 2.46 Å and 1 Ca at 2.47 Å. The host's other largest moves are N by 0.55 Å. The largest moments, in μB, are 0.66 on N.", "nearest_atoms_Å": ["Ca 0.88 -0.51 -0.70", "Li -0.88 0.51 0.70", "N 0.62 -0.36 1.60", "N -2.50 -0.36 1.49", "N -0.94 2.35 1.49", "N 2.70 -1.56 -1.25", "N -1.12 -1.36 -1.11", "N 0.62 1.65 -1.11", "Ga -2.65 -0.43 -0.52", "Ga -0.96 2.51 -0.52", "Ga -0.93 -1.36 2.22", "Ga 0.71 1.49 2.22", "Ga -2.58 1.49 2.19", "Ga 2.34 -1.35 -3.20", "Ga -0.99 -1.33 -3.03", "Ga 0.65 1.52 -3.03", "Ga 2.30 -3.29 -0.42", "Ga 4.00 -0.35 -0.42"]}, "Bader_charges_and_volumes_in_HSE06": "Ca +1.45 e and 11.3 Å³; Li +0.85 e and 2.6 Å³; the perfect host's Ga +1.69 e and 9.1 Å³; the perfect host's N -1.69 e and 13.7 Å³", "elastic_dipole_eV": {"HSE06": [21.5, 20.1, 12.8, 0.7, -1.2, -1.3], "DD-r²SCAN": [22.6, 20.9, 13.2, 0.7, -1.3, -1.4], "r²SCAN": [21.4, 20.2, 12.7, 0.7, -1.1, -1.0]}, "relaxation_volume_Å3": {"HSE06": 14.6, "DD-r²SCAN": 14.5, "r²SCAN": 14.8}, "relaxation_volume_with_the_Fermi_level_at_the_conduction_band_Å3": {"HSE06": 20.8, "DD-r²SCAN": 20.5, "r²SCAN": 20.5}, "slopes_of_the_formation_energy": {"meV_per_%_of_biaxial_strain": {"(0 0 1)": {"HSE06": -354, "DD-r²SCAN": -371, "r²SCAN": -357}}, "meV_per_%_of_strain_under_uniaxial_stress": {"[1 0 0], [0 1 0]": {"HSE06": -130, "DD-r²SCAN": -136, "r²SCAN": -128}, "[1 1 0]": {"HSE06": -101, "DD-r²SCAN": -103, "r²SCAN": -105}}}}, {"charge": 0, "net_spin_μB": 0, "structure_in_HSE06": {"point_group_within_0.1_Å": "m", "in_words": "One Ca has 4 N at 2.21 to 2.24 Å and 3 Ga at 3.18 to 3.19 Å, and lies on a site of Ga, which in the perfect crystal has 4 neighbours at a mean 1.95 Å. One Li lies between the sites, with 3 N at 1.84 to 1.93 Å and 6 Ga at 2.27 to 2.43 Å.", "nearest_atoms_Å": ["Ca 1.66 0.96 0.68", "Li -1.66 -0.96 -0.68", "N -0.18 -0.10 -0.01", "N -3.15 0.01 0.07", "N -1.57 -2.73 0.07", "N 3.48 -0.10 0.01", "N 1.66 3.06 0.01", "N 1.65 0.95 2.92", "Ga -3.22 0.10 -1.94", "Ga -1.53 -2.84 -1.94", "Ga -3.21 -1.85 0.80", "Ga 0.09 0.05 -1.93", "Ga 0.08 -1.85 0.76", "Ga -1.56 0.99 0.76", "Ga 3.31 0.01 -1.88", "Ga 1.66 2.86 -1.88"]}, "Bader_charges_and_volumes_in_HSE06": "Ca +1.46 e and 11.4 Å³; Li +0.84 e and 2.4 Å³", "elastic_dipole_eV": {"HSE06": [21.2, 20.7, 16.5, 0.2, 0.4, 0.4], "DD-r²SCAN": [22.2, 21.6, 17.1, 0.2, 0.4, 0.5], "r²SCAN": [21.2, 20.7, 16.4, 0.2, 0.4, 0.4]}, "relaxation_volume_Å3": {"HSE06": 15.7, "DD-r²SCAN": 15.6, "r²SCAN": 15.9}, "slopes_of_the_formation_energy": {"meV_per_%_of_biaxial_strain": {"(0 0 1)": {"HSE06": -340, "DD-r²SCAN": -355, "r²SCAN": -342}}, "meV_per_%_of_strain_under_uniaxial_stress": {"[1 0 0], [1 1 0]": {"HSE06": -119, "DD-r²SCAN": -123, "r²SCAN": -119}, "[0 1 0]": {"HSE06": -109, "DD-r²SCAN": -113, "r²SCAN": -109}}}}], "levels": [{"transition": "(+1/0)", "notes": ["In r²SCAN it lies outside the gap."], "above_the_valence_band_eV": {"HSE06": 0.29, "DD-r²SCAN": 0.6, "r²SCAN": -0.04}, "growth_of_its_distance_from_the_valence_band_meV_per_GPa": {"HSE06": 7, "DD-r²SCAN": 7, "r²SCAN": 7}, "growth_of_its_distance_from_the_conduction_band_meV_per_GPa": {"HSE06": 32, "DD-r²SCAN": 31, "r²SCAN": 29}}], "agreement_of_the_methods": "Each of the defect's volumes and slopes has 3 methods. Of the 11 that aren't close to zero, they agree on every sign, and their range is a median 4% of the largest size. They agree on the order of the charges' volumes.", "series_in_HSE06": {"hydrostatic_pressure": {"volume_change_%": [-1.5, 0.0, 1.5], "pressure_GPa": [3.09, 0.0, -2.88], "band_gap_eV": [3.341, 3.225, 3.11], "charge_+1": {"change_in_formation_energy_meV": [272, 0, -269], "the_same_at_the_conduction_band_meV": [388, 0, -384], "mean_distance_from_Ca_to_its_4_nearest_N_Å": [2.217, 2.229, 2.241], "mean_distance_from_Li_to_its_3_nearest_N_Å": [1.982, 1.983, 1.984]}, "charge_0": {"change_in_formation_energy_meV": [295, 0, -289], "mean_distance_from_Ca_to_its_4_nearest_N_Å": [2.211, 2.223, 2.235], "mean_distance_from_Li_to_its_3_nearest_N_Å": [1.893, 1.898, 1.903]}, "(+1/0)_above_the_valence_band_eV": [0.311, 0.268]}, "biaxial_strain_on_(0 0 1)": {"strain_%": [-2.0, -1.0, 0.0, 1.0, 2.0], "stress_GPa": [-9.77, -4.71, 0.0, 4.37, 8.4], "volume_change_per_unit_strain": 1.52, "band_gap_eV": [3.321, 3.282, 3.225, 3.094, 2.944], "rise_of_the_valence_top_beyond_its_mean_slope_meV": [15, 4, 0, 62, 137], "charge_+1": {"change_in_formation_energy_meV": [710, 355, 0, -294, -576], "the_same_at_the_conduction_band_meV": [806, 412, 0, -424, -857], "mean_distance_from_Ca_to_its_4_nearest_N_Å": [2.2, 2.214, 2.229, 2.244, 2.26], "mean_distance_from_Li_to_its_3_nearest_N_Å": [1.946, 1.964, 1.983, 2.0, 2.016]}, "charge_0": {"change_in_formation_energy_meV": [671, 338, 0, -342, -684], "mean_distance_from_Ca_to_its_4_nearest_N_Å": [2.196, 2.209, 2.223, 2.237, 2.252], "mean_distance_from_Li_to_its_3_nearest_N_Å": [1.871, 1.884, 1.898, 1.912, 1.927]}}, "uniaxial_stress_along_[1 0 0]_unless_another_is_named": {"strain_%": [-1.0, 0.0, 1.0], "stress_GPa": [-3.15, 0.0, 3.02], "volume_change_per_unit_strain": 0.52, "band_gap_eV": [3.206, 3.225, 3.166], "rise_of_the_valence_top_beyond_its_mean_slope_meV": [39, 0, 36], "charge_+1": {"direction": ["[1 1 0]", null, "[1 0 0]"], "change_in_formation_energy_meV": [136, 0, -98], "the_same_at_the_conduction_band_meV": [117, 0, -157], "mean_distance_from_Ca_to_its_4_nearest_N_Å": [2.225, 2.229, 2.235], "mean_distance_from_Li_to_its_3_nearest_N_Å": [1.982, 1.983, 1.991]}, "charge_0": {"direction": ["[0 1 0]", null, "[1 0 0]"], "change_in_formation_energy_meV": [106, 0, -122], "mean_distance_from_Ca_to_its_4_nearest_N_Å": [2.218, 2.223, 2.228], "mean_distance_from_Li_to_its_3_nearest_N_Å": [1.889, 1.898, 1.901]}}}, "run_times": ["HSE06 relaxation and search for lower states of the perfect supercell, in the DFT code (300 atoms): 44 s on one H100.", "HSE06 relaxation and search for lower states, in the DFT code, 2 runs (301 atoms): 48 to 54 s each on one H100.", "HSE06 relaxations and searches for lower states under strain of the perfect supercell, in the DFT code, 5 runs (300 atoms): 83 to 145 s each on one H200.", "HSE06 relaxations and searches for lower states under strain, in the DFT code, 2 runs (301 atoms): 332 to 416 s each on one H100.", "DD-r²SCAN relaxation and search for lower states of the perfect supercell, in the DFT code (300 atoms): 58 s on one H200.", "DD-r²SCAN relaxation and search for lower states, in the DFT code, 2 runs (301 atoms): 62 to 85 s each on one H100.", "r²SCAN relaxation and search for lower states of the perfect supercell, in the DFT code (300 atoms): 103 s on 32 vCPUs (AMD EPYC).", "r²SCAN relaxation and search for lower states, in the DFT code, 2 runs (301 atoms): 151 to 395 s each on 32 vCPUs (AMD EPYC 9755, Intel Xeon 6975P-C)."]}